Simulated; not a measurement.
{"reaction": "NbF5 + N2H4 → Nb(NH2NH)F4 + HF", "what": "Protolysis in the gas: the NH2NH of N2H4 takes the place of F on Nb, and that leaves with its H.", "about": "One reaction of two uncharged molecules in the gas. The first is a precursor for atomic layer or chemical vapour deposition, a fragment of one or the product of its earlier exchanges, and the other a co-reactant, etchant, by-product or radical that it may meet. Such reactions run where doses overlap, and are only analogues of those on a surface. The reaction was listed by rule, so the same pair may react faster in another way, and its molecules may never have been made. Each is taken as a monomer, though some, such as BH3 and many of Al's, dimerise. Formulas show which atoms are joined, and no multiple bonds.", "method": {"program": "PySCF 2.15.1, in Gaussian basis sets with density fitting. Elements beyond Kr have scalar-relativistic core potentials, and lighter ones no relativity.", "search": "The learned potential OrbMol-v2 searched each molecule's shapes, conformers and spins. It sought the path from random guesses with the bonds half made, and by drawing the free molecules together, and followed each saddle down on both sides. Isomers of one complex are taken to interconvert freely.", "structures": "The lowest few forms of each molecule and the lowest path's saddles were relaxed in ωB97X-D3(BJ), in def2-TZVP with def2-SVP on C and H. So were that path's intermediates, and the reactants' complex and the deepest one where the potential binds them by over 34 kJ/mol, in one whole spin. That functional also gave the harmonic vibrations (by finite differences), the dipoles, the Mayer bond orders and the Hirshfeld charges, whose free atoms are spherical, spin-restricted Hartree–Fock ones.", "energies": "Single points on those structures in def2-TZVPD, with no counterpoise correction. ωB97M-V is the main method, and each molecule has the spin that is lowest in it. Open shells are unrestricted, and so is a singlet saddle, pair's complex or molecule with a partly filled d shell, where ωB97X-D3(BJ) finds that lower. Those states were tested for stability only in that functional, from which the others start. The d⁰ molecules of Cr, Ru and Os were tested too, unless a doubt says otherwise, but are taken as open shells only where all four functionals prefer that by 8 kJ/mol or more, since exact exchange favours it. Other singlet molecules are restricted and untested. r²SCAN has no exact exchange, and usually puts barriers too low. Spin–orbit coupling is left out, but for the levels of free O, OH and halogen atoms, which are from separate first-order PBE0 runs in our DFT code.", "CCSD(T)": "On restricted Hartree–Fock orbitals with a frozen core, in def2-TZVPP, plus MP2's change on going to def2-QZVPP. It isn't extrapolated to a complete basis. Transition metals' outer s and p shells, and the d shells of Ga to Br and In to I, are correlated in these valence bases with no counterpoise correction, which overbinds their saddles and complexes (by up to 26 kJ/mol, or 39%, in a few tests in MP2).", "thermal_terms": "Ideal gases at 1 bar, of rigid rotors with unscaled harmonic vibrations, each in one conformer. The entropy of modes under about 100 cm⁻¹ is damped by Grimme's formula. All the methods share these terms.", "rates": "Transition-state theory from the free reactants over each saddle, with Eckart's tunnelling. That is in series with their meeting, as hard spheres 5 Å across, and with the products' parting, by detailed balance with such a meeting (or for a single product, with its falling apart at kT/h). They're forward rates, in the limit of high pressure, with any complex in a steady state. An error of 10 kJ/mol changes one eightfold at 300 °C. The shared entropies' error can be tenfold too, and isn't in the spread."}, "known_errors": ["Against measurements on small molecules, ωB97M-V missed three of our five marks. Its reaction enthalpies are off by 7 kJ/mol on average (8%) in 27 cases with no transition metal, which passed, and by 20 (24%) in 14 with one, which missed. Its 16 rates of abstraction are off threefold on average, which passed. Its 12 other rates are off twentyfold, and their changes between like cases by 106%, which missed. The worst are its only two of transition metals: Ti(NMe2)4 with NH3 is ten million times too slow, for no known reason, and Fe(CO)4 with H2, which changes spin, 20,000 times too fast. Its 20 activation energies are off by 7 kJ/mol (42%), which missed. In that order CCSD(T), which lacks that Ti case, is off by 6%, 16%, elevenfold, eightfold and 21%. Four more cases have no calculated rate. Nearly all the rates are of silanes and germanes, and none is of Mo, W, Ru, Rh or Ir, nor of an exchange between centres, a silylation, an addition to an oxo or a transfer of O.", "In 47 random cases with a rate, most of them small, a separate search from other random starts gave one over ten times higher in 1 (2%), by 300,000 times, and over ten times lower in 2.", "DFT refines only the potential's lowest saddle for a stage, unless that fails. "], "molecules": {"NbF5": {"spin": "singlet", "reacting_bonds": ["Nb–F 1.87 Å, order 0.93"], "charges_e": ["Nb +1.16"], "dipole_D": 0.01, "symmetry_number": 6}, "N2H4": {"spin": "singlet", "reacting_bonds": ["H–N 1.02 Å, order 0.99"], "dipole_D": 2.04, "symmetry_number": 2}, "Nb(NH2NH)F4": {"spin": "singlet", "reacting_bonds": ["Nb–N 1.96 Å, order 0.90; summed over that group's 2 donor atoms, 1.35"], "charges_e": ["Nb +1.02"], "dipole_D": 6.75, "symmetry_number": 1}, "HF": {"spin": "singlet", "reacting_bonds": ["H–F 0.93 Å, order 0.97"], "dipole_D": 1.9, "symmetry_number": 1}}, "reaction_enthalpy_at_298_K_kJ_mol": {"ωB97M-V": 19.6, "PW6B95-D3(BJ)": 10.9, "PBE0-D3(BJ)": 12.3, "r²SCAN-D4": 20.3, "CCSD(T)": 9.0, "range": "11.3 kJ/mol, 78% of their mean size", "signs": "agree"}, "of_which_zero_point_kJ_mol": -5.9, "reaction_entropy_at_298_K_J_mol_K": -25.2, "ωB97M-V_reaction_free_energy_at_1_bar_kJ_mol": {"100 °C": 29.0, "200 °C": 31.1, "300 °C": 32.9, "400 °C": 34.6}, "paths": [{"whole_spin": "singlet", "tries": 248, "path": "The lowest found. A lower one may exist.", "stages": [{"saddle_between": "the reactants' complex and the products' complex, by descents in DFT", "imaginary_mode_cm-1": "136i", "enthalpy_over_the_free_reactants_at_298_K_kJ_mol": {"ωB97M-V": 11.4, "PW6B95-D3(BJ)": 6.3, "PBE0-D3(BJ)": 5.6, "r²SCAN-D4": -0.2, "CCSD(T)": 7.3, "range": "11.6 kJ/mol, of values near zero", "signs": "too near zero to tell"}, "of_which_zero_point_kJ_mol": 2.2, "entropy_at_298_K_J_mol_K": -179.2, "parting": ["Nb–F 2.46 Å, order 0.28", "H–N 1.47 Å, order 0.22"], "forming": ["Nb–N 2.12 Å, order 0.71; summed over that group's 2 donor atoms, 1.18", "H–F 1.03 Å, order 0.72"], "charge_on_the_first_reactants_atoms_e": -0.23, "structure_Å": "Nb 0.00 0.00 0.00; F -0.72 1.42 0.99; F 1.14 -1.17 0.88; F 1.45 1.16 -0.18; F -0.52 -2.24 -0.86; F -0.11 0.13 -1.86; N -2.03 -0.61 -0.12; H -1.42 -1.76 -0.82; H -2.88 -0.07 -0.18; N -1.63 -0.92 1.21; H -2.02 -0.32 1.92; H -1.70 -1.90 1.44"}], "lowest_complexes_found": [{"what": "the reactants' complex", "enthalpy_over_the_free_reactants_at_298_K_kJ_mol": {"ωB97M-V": -124.2, "PW6B95-D3(BJ)": -119.2, "PBE0-D3(BJ)": -118.7, "r²SCAN-D4": -124.7, "range": "6.0 kJ/mol, 5% of their mean size", "signs": "agree"}, "entropy_at_298_K_J_mol_K": -153.6, "parting": ["Nb–F 1.88 Å, order 0.90", "H–N 1.02 Å, order 0.98"], "forming": ["Nb–N 2.31 Å, order 0.49; summed over that group's 2 donor atoms, 0.52", "H–F 2.38 Å, order 0.00"], "charge_on_the_first_reactants_atoms_e": -0.25}]}], "rates": {"°C": [100, 200, 300, 400], "log10_rate_constant_cm3_per_molecule_and_s": {"ωB97M-V": [-17.3, -16.8, -16.4, -16.1], "PW6B95-D3(BJ)": [-16.6, -16.2, -15.9, -15.7], "PBE0-D3(BJ)": [-16.6, -16.2, -15.9, -15.6], "r²SCAN-D4": [-15.7, -15.5, -15.3, -15.2], "CCSD(T)": [-16.8, -16.3, -16.0, -15.7], "range": [1.6, 1.3, 1.1, 0.9]}, "ωB97M-V_log10_chance_per_collision": [-8.0, -7.5, -7.1, -6.8], "ωB97M-V_limited_at_300_°C_by": "a saddle", "ωB97M-V_tunnelling_factor_at_the_highest_saddle": [1.0, 1.0, 1.0, 1.0]}, "doubts": ["Some of these results are doubtful; see the notes after them."], "notes_on_the_results": {"doubts": ["At 100 °C and 1 bar a complex's free energy in ωB97M-V is 67 kJ/mol under both the free reactants' and the products'. So once collisions have cooled it the pair can be held there, and the products may come far more slowly than this rate, which counts only free reactants."]}, "run_times": ["search over shapes, conformers and spins, with the learned potential OrbMol-v2, 4 runs (2 to 10 atoms): 12 to 44 s each on 4 vCPUs (AMD EPYC).", "ωB97X-D3(BJ) relaxations and vibrations, and single points in four functionals, in PySCF, 2 runs (6 to 10 atoms): 133 to 599 s each on 8 vCPUs (AMD EPYC).", "ωB97X-D3(BJ) relaxations and vibrations, and single points in four functionals, in PySCF, 2 runs (2 to 6 atoms): 10 to 35 s each on 4 vCPUs (AMD EPYC).", "search for a reaction's path, with the learned potential OrbMol-v2, 2 runs (12 atoms): 220 to 459 s each on 16 vCPUs (AMD EPYC).", "ωB97X-D3(BJ) saddle search and vibrations, and single points in four functionals, in PySCF (12 atoms): 1,568 s on 8 vCPUs (AMD EPYC).", "ωB97X-D3(BJ) relaxation of a complex, its vibrations, and single points in four functionals, in PySCF (12 atoms): 796 s on 8 vCPUs (AMD EPYC).", "CCSD(T) in a triple-zeta basis, and MP2 in that and a quadruple-zeta one, in PySCF, 2 runs (10 to 12 atoms): 1,447 to 2,592 s each on 16 vCPUs (AMD EPYC, Intel Xeon).", "CCSD(T) in a triple-zeta basis, and MP2 in that and a quadruple-zeta one, in PySCF (6 atoms): 463 s on 8 vCPUs (AMD EPYC).", "CCSD(T) in a triple-zeta basis, and MP2 in that and a quadruple-zeta one, in PySCF, 2 runs (2 to 6 atoms): 4 to 22 s each on 4 vCPUs (AMD EPYC)."]}